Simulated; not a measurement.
{"property": "local vibrational modes of a defect", "host": "wurtzite GaN", "formula": "GaN", "defect": "Al on a site of Ga paired with an interstitial N", "symbol": "Al_Ga–N_i", "charge": "-1", "space_group_of_the_host": "P6_3mc", "series": ["Local modes of an interstitial N paired with another defect, in wurtzite GaN", "Local modes of Al_Ga–N_i in wurtzite GaN, by charge", "Local modes of Al_Ga–N_i(-1) across hosts"], "method": "Every value is calculated by DFT, and not measured, in the plane-wave PAW program VASP 6.6.1, and is in the meta-GGA r²SCAN unless it's under another method's name. The cell has 72 sites, on the lattice of r²SCAN in our DFT code, with one mean-value k-point, a cutoff of 500 eV and the PAW files Al, Ga_d_GW and N_GW_new. Its charge has a uniform background, and its forces no correction for that. Each run began with a rough one in PBEsol, from neutral atoms, whose mismatch in charge can set off a BRMIX warning there. The form and spin that it starts from were the lowest at this charge in HSE06, in a search of many sites, shapes and spins in our DFT code, on an earlier build, in which this charge is stable for some Fermi levels. That leaves out states whose carrier spreads into the host's bands. Such a search misses a lower form in about 4% of cases. r²SCAN relaxed that start, and moved each light atom (N#2 and Al#1) by ±0.02 Å along three axes. The other force constants began as the perfect supercell's in r²SCAN, with guessed springs for new bonds. Those that a local mode needs were then calculated, by further moves along it, until at least 95% of it lay along calculated moves. That analysis is by our own code. To compare methods, the screened hybrid HSE06 and the GGAs PBEsol and RPBE were each set to relax the defect in that cell, and to move it there along the highest of those modes, up to three (only the highest of a degenerate set), allowing for a small change in their shape. All keep that one lattice. Each method's own would change its values. There is no dispersion term, spin–orbit coupling, temperature or zero-point expansion of the lattice.", "lab_check": "For modes of heavier atoms, r²SCAN passed a check against 45 measured lines in semiconductors, with none in an oxide. It found no mode for one. Its harmonic values of the rest were 2.0% off on average and 9% at worst, and its changes between defects in one host were 8% off, with the right sign in 269 of the 270 that were over 3%. HSE06 was about 2% off, and PBEsol and RPBE 3 to 4% too low. Over both H and heavier atoms, 45 isotope shifts were 4.6% off. Most of the measured lines were read in abstracts, reviews and tables, and no mode in a gap of the host's bands was among them.", "known_error": "In 95 defects in oxides, nitrides and other crystals with wide gaps, a cell of about twice this size changed local modes by 0.5% on average and 2.6% at most, but for one that relaxed otherwise. A 2×2×2 k-mesh changed those of about 120 defects by 0.2% on average and 3% at most. Harder PAW files at 950 eV changed 115 defects' modes by 0.5% on average and 7% at most. Moving every atom changed three defects' by at most 0.2%. A mode near a band's edge can count as local in one cell and not in another, and one can be missed if it's weakly localised, above all in a gap, or if it lies mostly on a displaced neighbour. Under 1,000 cm⁻¹ HSE06's values, which come from its forces, are now and then rough. ", "definitions": "A local mode here lies outside the perfect crystal's phonon bands (over 1% above their top, or in a gap and 2.5% clear of them), and has at least 30% of its kinetic energy on the light atoms and their neighbours. The defect's other atoms may have modes of their own, which are given apart, and only where they were calculated and lie over 2% above the bands. The point group is that of the atoms within about 3 Å of the defect, to 0.05 Å. Modes that it makes degenerate are given as one, at their mean, since the cell's shape and its k-points can split them, and can lower the point group too. Wavenumbers are harmonic unless they're called anharmonic, and are for each element's commonest isotope. Whether a mode shows in infrared absorption or Raman scattering isn't calculated. A light atom's force constants and own wavenumbers are with every other atom held, along its three principal axes, and aren't lines of a spectrum. Its quartiles are those of the wavenumbers among which its kinetic energy along that axis is shared once all atoms move. Inside the host's bands these are rough, since they rest mostly on the perfect crystal's force constants, and are no sharp lines. A small v is a vacancy.", "structure_in_r²SCAN": {"shape": "One Al lies on a 4-fold site of Ga, with 5 N at 1.86 to 1.96 Å. One N lies 0.98 Å from a 4-fold site of N, with 1 N at 1.49 Å, 2 Ga at 1.81 to 2.12 Å and 1 Al at 1.86 Å. Those two atoms are 1.86 Å apart. Of the host's other atoms, these have drawn apart: N–Ga from 1.95 to 2.91 Å.", "point_group": "C1", "atoms_Å": {"Al#1": "0.000 0.000 0.000", "N#2": "-1.800 -0.426 0.160", "N#3": "-1.187 -1.270 -0.900", "Ga#4": "-3.494 0.197 0.102", "N#5": "0.007 1.781 -0.678", "N#6": "0.103 0.033 1.923", "N#7": "1.593 -0.876 -0.638", "Ga#8": "-1.652 -0.851 2.230", "Ga#9": "-0.009 1.837 2.555", "Ga#10": "-1.555 -2.922 -0.072", "Ga#11": "-1.584 -0.953 -2.722", "N#12": "-3.389 0.119 2.060"}, "largest_force_left_eV/Å": 0.008}, "electrons_in_r²SCAN": {"net_spin_μB": 0, "least_gap_within_one_spin_at_the_k_point_eV": 2.36, "energies_of_other_net_spins_above_it_unrelaxed_eV": {"2 μB": 2.65}}, "top_of_the_host's_phonon_bands_in_r²SCAN": "742 cm⁻¹, from the force constants of a perfect cell of 156 sites. Those lack the long-range field of the longest longitudinal optical waves, which may lie higher, or in a gap. Without that field a gap among the optical bands can also close, and a mode in it then isn't listed.", "local_modes": [{"r²SCAN_wavenumber_cm⁻¹": 1071, "degeneracy": 1, "lies": "44% above the host's phonon bands", "shares_of_its_kinetic_energy": {"N#2": 0.69, "N#3": 0.26}, "moves_for_a_longest_of_1": {"Al#1": "0.11 0.04 0.01", "N#2": "-0.81 0.45 0.37", "N#3": "0.14 -0.39 -0.46", "Ga#4": "0.07 -0.02 0.01", "N#12": "0.05 -0.02 -0.07"}, "changes_of_bonds_with_those_moves": {"N#2–N#3": 1.46, "N#2–Ga#4": -0.98, "Al#1–N#2": 0.83, "N#2–Ga#8": -0.22, "Al#1–N#3": 0.48}, "direction_of_N#2's_move": "68° from the c axis", "isotopes_in_r²SCAN": [{"change": "¹⁵N in place of ¹⁴N at N#2", "wavenumber_cm⁻¹": 1047, "shift_cm⁻¹": -24.6}, {"change": "¹⁵N in place of ¹⁴N at N#3", "wavenumber_cm⁻¹": 1062, "shift_cm⁻¹": -9.1}], "by_method_cm⁻¹": {"r²SCAN": 1071, "HSE06": 1117, "PBEsol": 1064, "RPBE": 1056}, "methods'_range_as_%_of_their_mean": 5.7}, {"r²SCAN_wavenumber_cm⁻¹": 805, "degeneracy": 1, "lies": "8% above the host's phonon bands", "shares_of_its_kinetic_energy": {"N#2": 0.41, "N#3": 0.28, "N#6": 0.17, "Al#1": 0.03}, "moves_for_a_longest_of_1": {"Al#1": "0.16 0.04 -0.11", "N#2": "-0.76 -0.19 -0.62", "N#3": "-0.16 0.01 0.81", "Ga#4": "0.09 -0.02 0.01", "N#5": "0.00 0.06 -0.01", "N#6": "0.46 -0.03 0.45", "N#7": "-0.04 -0.01 0.07", "Ga#11": "-0.02 0.02 -0.05", "N#12": "-0.08 -0.16 -0.05"}, "changes_of_bonds_with_those_moves": {"N#2–N#3": -0.89, "N#2–Ga#4": -0.76, "Al#1–N#2": 0.9, "N#2–Ga#8": 0.64, "Al#1–N#6": 0.57, "Al#1–N#7": -0.21, "Al#1–N#3": -0.21}, "direction_of_N#2's_move": "51° from the c axis", "isotopes_in_r²SCAN": [{"change": "¹⁵N in place of ¹⁴N at N#2", "wavenumber_cm⁻¹": 795, "shift_cm⁻¹": -10.5}], "by_method_cm⁻¹": {"r²SCAN": 805, "HSE06": 818, "PBEsol": 786, "RPBE": 790}, "methods'_range_as_%_of_their_mean": 4.0}, {"r²SCAN_wavenumber_cm⁻¹": 762, "degeneracy": 1, "lies": "3% above the host's phonon bands, but so near them that the longest longitudinal optical waves, which the cell lacks, may reach it", "motion": "It's mostly a motion of other atoms, with under a tenth of its kinetic energy on N#2 and Al#1.", "shares_of_its_kinetic_energy": {"N#12": 0.39, "N#6": 0.23, "N#3": 0.15}, "moves_for_a_longest_of_1": {"Al#1": "-0.14 0.00 -0.01", "N#2": "0.10 -0.03 -0.02", "N#3": "0.04 0.25 -0.57", "N#5": "0.10 0.03 -0.14", "N#6": "0.61 -0.36 0.29", "N#7": "0.18 0.00 0.02", "Ga#11": "0.02 -0.02 0.06", "N#12": "-0.73 -0.59 0.34"}, "changes_of_bonds_with_those_moves": {"N#2–N#3": 0.21, "Al#1–N#2": -0.23, "Al#1–N#6": 0.33, "Al#1–N#7": 0.25}, "by_method_cm⁻¹": {"r²SCAN": 762, "HSE06": 765, "PBEsol": 737, "RPBE": 746}, "methods'_range_as_%_of_their_mean": 3.7}, {"r²SCAN_wavenumber_cm⁻¹": 758, "degeneracy": 1, "lies": "2% above the host's phonon bands, but so near them that the longest longitudinal optical waves, which the cell lacks, may reach it", "motion": "It's mostly a motion of other atoms, with under a tenth of its kinetic energy on N#2 and Al#1.", "shares_of_its_kinetic_energy": {"N#12": 0.37, "N#6": 0.17, "N#3": 0.09, "N#7": 0.04}, "moves_for_a_longest_of_1": {"Al#1": "-0.12 -0.05 -0.09", "N#2": "-0.01 0.07 -0.08", "N#3": "0.00 0.36 -0.32", "N#5": "0.07 0.03 0.00", "N#6": "0.54 -0.05 0.42", "N#7": "0.26 0.19 0.10", "Ga#11": "0.01 -0.02 0.05", "N#12": "0.40 0.91 0.10"}, "changes_of_bonds_with_those_moves": {"Al#1–N#2": -0.13, "Al#1–N#6": 0.55, "Al#1–N#7": 0.14, "Al#1–N#3": -0.23}, "isotopes_in_r²SCAN": [{"change": "¹⁵N in place of ¹⁴N at N#12", "no_value": "It then mixes with other modes, or no longer counts as local."}]}, {"r²SCAN_wavenumber_cm⁻¹": 429, "degeneracy": 1, "lies": "in the gap between the host's phonon bands, from 342 to 538 cm⁻¹", "shares_of_its_kinetic_energy": {"N#3": 0.24, "Al#1": 0.19, "N#2": 0.16, "Ga#11": 0.09, "Ga#10": 0.07, "N#6": 0.04, "Ga#4": 0.03, "N#7": 0.03}, "moves_for_a_longest_of_1": {"Al#1": "-0.45 -0.46 0.05", "N#2": "0.01 0.31 -0.75", "N#3": "-0.85 -0.38 -0.37", "Ga#4": "0.14 -0.08 0.01", "N#5": "0.02 -0.21 0.10", "N#6": "-0.32 -0.20 0.15", "N#7": "-0.33 0.00 0.13", "Ga#8": "0.04 0.00 -0.06", "Ga#10": "0.10 0.21 -0.04", "Ga#11": "0.07 0.00 0.26", "N#12": "0.24 -0.13 0.04"}, "changes_of_bonds_with_those_moves": {"N#2–N#3": -0.24, "N#2–Ga#4": -0.28, "Al#1–N#2": -0.69, "N#2–Ga#8": 0.74, "Al#1–N#5": 0.21, "Al#1–N#6": 0.12, "Al#1–N#7": -0.13, "Al#1–N#3": 0.38}, "isotopes_in_r²SCAN": [{"change": "¹⁵N in place of ¹⁴N at N#2", "wavenumber_cm⁻¹": 427, "shift_cm⁻¹": -2.0}, {"change": "¹⁵N in place of ¹⁴N at N#3", "wavenumber_cm⁻¹": 425, "shift_cm⁻¹": -3.6}]}, {"r²SCAN_wavenumber_cm⁻¹": 402, "degeneracy": 1, "lies": "in the gap between the host's phonon bands, from 342 to 538 cm⁻¹", "shares_of_its_kinetic_energy": {"N#3": 0.29, "N#2": 0.28, "Al#1": 0.15, "Ga#4": 0.05, "N#6": 0.02}, "moves_for_a_longest_of_1": {"Al#1": "-0.05 0.40 0.34", "N#2": "0.07 -0.08 -0.98", "N#3": "0.82 -0.41 -0.39", "Ga#4": "-0.13 0.09 0.09", "N#5": "0.03 0.19 0.03", "N#6": "-0.22 -0.06 0.17", "N#7": "-0.01 0.15 0.13", "Ga#8": "0.05 0.01 0.04", "Ga#9": "0.03 -0.05 -0.07", "Ga#10": "-0.07 -0.04 0.03", "Ga#11": "-0.07 0.06 0.07", "N#12": "0.17 -0.09 -0.16"}, "changes_of_bonds_with_those_moves": {"N#2–Ga#4": 0.21, "Al#1–N#2": -0.12, "N#2–Ga#8": 0.97, "Al#1–N#6": -0.18, "Al#1–N#7": 0.22, "Al#1–N#3": 0.33}, "direction_of_N#2's_move": "6° from the c axis", "isotopes_in_r²SCAN": [{"change": "¹⁵N in place of ¹⁴N at N#2", "wavenumber_cm⁻¹": 399, "shift_cm⁻¹": -3.6}, {"change": "¹⁵N in place of ¹⁴N at N#3", "wavenumber_cm⁻¹": 399, "shift_cm⁻¹": -3.4}]}, {"r²SCAN_wavenumber_cm⁻¹": 398, "degeneracy": 1, "lies": "in the gap between the host's phonon bands, from 342 to 538 cm⁻¹", "shares_of_its_kinetic_energy": {"Al#1": 0.46, "N#5": 0.05, "N#7": 0.04, "N#2": 0.03, "Ga#4": 0.03, "N#3": 0.03, "N#6": 0.03}, "moves_for_a_longest_of_1": {"Al#1": "0.56 -0.69 0.45", "N#2": "0.13 0.30 -0.18", "N#3": "0.32 -0.01 0.03", "Ga#4": "-0.16 0.04 0.01", "N#5": "0.16 -0.39 0.17", "N#6": "-0.08 -0.12 0.29", "N#7": "0.31 -0.27 -0.03", "Ga#8": "0.10 0.01 0.02", "Ga#11": "-0.09 0.01 -0.09", "N#12": "0.02 -0.01 -0.05"}, "changes_of_bonds_with_those_moves": {"N#2–N#3": 0.1, "N#2–Ga#4": 0.18, "Al#1–N#2": 0.13, "N#2–Ga#8": 0.25, "Al#1–N#5": 0.38, "Al#1–N#6": -0.18, "Al#1–N#7": -0.24, "Al#1–N#3": -0.1}, "direction_of_Al#1's_move": "63° from the c axis", "isotopes_in_r²SCAN": [{"change": "¹⁵N in place of ¹⁴N at N#2", "wavenumber_cm⁻¹": 397, "shift_cm⁻¹": -0.6}]}, {"r²SCAN_wavenumber_cm⁻¹": 383, "degeneracy": 1, "lies": "in the gap between the host's phonon bands, from 342 to 538 cm⁻¹", "shares_of_its_kinetic_energy": {"Al#1": 0.35, "N#2": 0.1, "Ga#8": 0.08, "Ga#9": 0.07, "N#6": 0.06, "N#3": 0.05, "N#7": 0.04, "Ga#11": 0.02}, "moves_for_a_longest_of_1": {"Al#1": "0.29 -0.26 -0.92", "N#2": "0.10 0.21 -0.69", "N#3": "0.40 -0.24 -0.25", "Ga#4": "-0.09 0.05 0.08", "N#5": "0.08 0.06 -0.15", "N#6": "0.15 0.03 -0.55", "N#7": "0.33 -0.19 -0.27", "Ga#8": "-0.22 -0.14 0.14", "Ga#9": "-0.03 0.24 0.16", "Ga#11": "0.01 0.07 0.14", "N#12": "0.05 -0.04 -0.12"}, "changes_of_bonds_with_those_moves": {"Al#1–N#2": 0.1, "N#2–Ga#8": 0.86, "Al#1–N#6": 0.37, "Al#1–N#7": -0.21, "Al#1–N#3": -0.39}, "direction_of_Al#1's_move": "23° from the c axis", "isotopes_in_r²SCAN": [{"change": "¹⁵N in place of ¹⁴N at N#2", "wavenumber_cm⁻¹": 382, "shift_cm⁻¹": -1.6}]}], "light_atoms_in_r²SCAN": [{"atom": "N#2", "neighbours_Å": {"N#3": 1.487, "Ga#4": 1.806, "Al#1": 1.856, "Ga#8": 2.118}, "principal_axes": [{"axis": "-0.88 0.41 0.25", "force_constant_eV/Å²": 45.3, "own_wavenumber_cm⁻¹": 938, "quartiles_cm⁻¹": [810, 1070, 1070]}, {"axis": "0.40 0.35 0.85", "force_constant_eV/Å²": 20.4, "own_wavenumber_cm⁻¹": 629, "quartiles_cm⁻¹": [400, 660, 810]}, {"axis": "-0.26 -0.84 0.47", "force_constant_eV/Å²": 8.38, "own_wavenumber_cm⁻¹": 403, "quartiles_cm⁻¹": [320, 340, 430]}]}, {"atom": "Al#1", "neighbours_Å": {"N#2": 1.856, "N#5": 1.906, "N#6": 1.926, "N#7": 1.926, "N#3": 1.958}, "principal_axes": [{"axis": "-0.93 -0.34 0.11", "force_constant_eV/Å²": 26.9, "own_wavenumber_cm⁻¹": 520, "quartiles_cm⁻¹": [350, 550, 580]}, {"axis": "-0.35 0.81 -0.46", "force_constant_eV/Å²": 19.9, "own_wavenumber_cm⁻¹": 448, "quartiles_cm⁻¹": [340, 400, 460]}, {"axis": "-0.07 0.47 0.88", "force_constant_eV/Å²": 17.8, "own_wavenumber_cm⁻¹": 423, "quartiles_cm⁻¹": [320, 380, 430]}]}], "bonds_by_method_Å": {"N#2–N#3": {"r²SCAN": 1.487, "HSE06": 1.47, "PBEsol": 1.475, "RPBE": 1.488}, "mean from Al#1 to N#2, N#5, N#6 and N#7": {"r²SCAN": 1.904, "HSE06": 1.906, "PBEsol": 1.91, "RPBE": 1.902}}, "host_crystal": {"primitive_cell_Å": ["3.1839 0.0000 0.0000", "-1.5920 2.7574 0.0000", "0.0000 0.0000 5.1846"], "supercell_matrices": {"72 sites": [[-2, 1, 1], [2, -1, 1], [3, 3, 1]]}}, "run_times": ["r²SCAN relaxation, force constants and local modes, in VASP, in the small cell (73 atoms): 6,807 s on 16 vCPUs (AMD EPYC).", "HSE06 relaxation and displacements, in VASP, in the small cell (73 atoms): 2,634 s on 32 vCPUs (AMD EPYC).", "PBEsol relaxation and displacements, in VASP, in the small cell (73 atoms): 649 s on 16 vCPUs (AMD EPYC).", "RPBE relaxation and displacements, in VASP, in the small cell (73 atoms): 464 s on 16 vCPUs (Intel Xeon).", "r²SCAN single point at another spin, in VASP, in the small cell (73 atoms): 236 s on 16 vCPUs (AMD EPYC)."]}